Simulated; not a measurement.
{"material": "perovskite CaTiO₃ with 3 Nd for Ca and 3 Al for Ti in 8 formula units, with its cations in a quasi-random order, stress-free", "wanted": "its energy against competing phases", "series": ["perovskite CaTiO₃ with 3 M for Ca and 3 Al for Ti in 8 formula units, with its cations in a quasi-random order, stress-free: M changes", "perovskite ATiO₃ with 3 Nd for A and 3 Al for Ti in 8 formula units, with its cations in a quasi-random order, stress-free: A changes", "perovskite CaTiO₃ with n times 1 Nd for Ca and 1 Al for Ti, with its cations in a quasi-random order, stress-free: the share changes"], "method": "Plane-wave PAW DFT in VASP 6.6.1 (a patched build, r10), at 0 K and without spin, in a neutral periodic cell, Ca₅Nd₃Ti₅Al₃O₂₄. It has a cutoff of 600 eV, mostly the GW potentials, a correction for Pulay stress, and 8 k-points, moved a quarter of a step off Γ. The 4f shell of Nd is held in the core. Its cations' order is the one in that cell whose pair correlations are nearest to a random alloy's. The learned potential PET-MAD searched for distortions from 34 shaken starts, and PBEsol relaxed its lowest 3 minima and went on from the lowest. As the cell repeats, its added Nd and Al atoms form endless sheets of sites under 4 Å apart. Each functional relaxed the atoms and the lattice itself, and went on downhill wherever a vibration at Γ was unstable, alone or with a strain, whose stiffness was taken from the learned potential. So only distortions with this cell's period were tried. Each other phase has its own search and relaxations, in a cell and on a k-mesh of its own. HSE06's energies are for the r²SCAN+rVV10 structures, as PBEsol's on a fine k-mesh plus the hybrid's change from it on a coarse one.", "definitions": "A formula unit is that of the undoped host, CaTiO₃, with its share of any added or missing atoms. Energies have no zero-point or thermal part, and no surfaces. A cell's framework is the bonds of the cations on Ti's sites, up to 1.3 times each one's mean length. The cell counts as its phase while it keeps most of the ideal framework's bonds, gains few others, and keeps roughly its shape, so it may be tilted, distorted, or rebuilt around a dopant. Coordinations are Hoppe's effective ones. Other compounds of these elements, which weren't tried, may lie lower.", "known_errors": ["These energies have no check against measurements for such oxides.", "In four cases, finer k-meshes moved these energies by up to 1.5 meV per formula unit (6% of that difference), and HSE06's by up to 4 meV (1% of that one).", "A doped cell is one arrangement, and not an average over them. So the arrangement, and the cell's shape, can decide the sign of a change, and of a trend with the share.", "The learned potential slightly favours polar forms. Of the first 135 cells that were searched again from another seed, two ended lower, by 1 and 4 meV per formula unit. "], "a_formula_unit_could_split_into": {"perovskite CaTiO₃": 0.625, "perovskite NdAlO₃": 0.375}, "its energy over the compounds into which it could split, in meV per formula unit": {"r²SCAN+rVV10": 55.5, "PBEsol": 42.5, "LDA": 51.4, "methods_agree_on_the_sign": "yes"}, "each_phase_in_r²SCAN+rVV10": {"perovskite": {"space_group": "P1", "a_b_c_A": [3.793, 3.784, 3.799], "volume_per_formula_unit_A3": 54.53, "mean_bond_A_and_coordination": {"Ca": [2.511, 8.4], "Nd": [2.524, 8.9], "Ti": [1.942, 5.9], "Al": [1.908, 6.0]}, "framework's_bonds": {"ideal": 48, "lost": 0, "new": 0}, "largest_shift_from_an_ideal_site_A": 0.52, "HSE06_gap_eV": 3.74}, "perovskite CaTiO₃": {"space_group": "Pnma", "a_b_c_A": [3.813, 3.813, 3.802], "volume_per_formula_unit_A3": 55.25, "mean_bond_A_and_coordination": {"Ca": [2.462, 7.7], "Ti": [1.953, 6.0]}, "framework's_bonds": {"ideal": 24, "lost": 0, "new": 0}, "largest_shift_from_an_ideal_site_A": 0.44, "HSE06_gap_eV": 3.97}, "perovskite NdAlO₃": {"space_group": "R-3c", "a_b_c_A": [3.747, 3.747, 3.746], "volume_per_formula_unit_A3": 52.6, "mean_bond_A_and_coordination": {"Nd": [2.577, 10.2], "Al": [1.89, 6.0]}, "framework's_bonds": {"ideal": 24, "lost": 0, "new": 0}, "largest_shift_from_an_ideal_site_A": 0.25, "HSE06_gap_eV": 5.61}}, "run_times": ["a search with the learned potential PET-MAD, 3 runs (20 to 40 atoms): 71 to 219 s each on 16 vCPUs (AMD EPYC).", "PBEsol relaxation in VASP, 4 runs (40 atoms): 166 to 355 s each on 32 vCPUs (AMD EPYC, Intel Xeon).", "PBEsol forces on displaced atoms in VASP, 13 runs (40 atoms): 917 to 1,899 s each on 32 vCPUs (AMD EPYC, Intel Xeon).", "r²SCAN+rVV10 relaxation in VASP (40 atoms): 2,201 s on 32 vCPUs (AMD EPYC).", "PBEsol permittivity and Born charges by perturbation theory in VASP, 2 runs (40 atoms): 1,128 to 1,198 s each on 32 vCPUs (AMD EPYC).", "r²SCAN+rVV10 forces on displaced atoms in VASP, 9 runs (40 atoms): 502 to 1,351 s each on 32 vCPUs (AMD EPYC, Intel Xeon).", "r²SCAN+rVV10 relaxation under constant forces in VASP, 2 runs (40 atoms): 927 to 1,035 s each on 32 vCPUs (AMD EPYC).", "r²SCAN+rVV10 levels on a fine mesh in VASP (40 atoms): 497 s on 32 vCPUs (Intel Xeon).", "PBEsol relaxation under constant forces in VASP, 2 runs (40 atoms): 238 to 285 s each on 32 vCPUs (AMD EPYC).", "PBEsol levels on a fine mesh in VASP, 2 runs (40 atoms): 316 to 529 s each on 32 vCPUs (AMD EPYC).", "LDA relaxation in VASP (40 atoms): 265 s on 32 vCPUs (AMD EPYC).", "LDA forces on displaced atoms in VASP, 3 runs (40 atoms): 237 to 1,412 s each on 32 vCPUs (AMD EPYC, Intel Xeon).", "LDA permittivity and Born charges by perturbation theory in VASP (40 atoms): 1,941 s on 32 vCPUs (Intel Xeon).", "LDA relaxation under constant forces in VASP, 2 runs (40 atoms): 183 to 350 s each on 32 vCPUs (AMD EPYC, Intel Xeon).", "LDA levels on a fine mesh in VASP (40 atoms): 341 s on 32 vCPUs (AMD EPYC).", "HSE06 single point in VASP, 3 runs (20 to 40 atoms): 289 to 716 s each on 32 vCPUs (AMD EPYC).", "dielectric-dependent hybrid single point in VASP (40 atoms): 694 s on 32 vCPUs (AMD EPYC).", "PBEsol relaxation in VASP, 4 runs (20 atoms): 75 to 237 s each on 16 vCPUs (AMD EPYC, Intel Xeon).", "PBEsol forces on displaced atoms in VASP, 4 runs (20 atoms): 328 to 636 s each on 16 vCPUs (AMD EPYC).", "r²SCAN+rVV10 relaxation in VASP, 4 runs (20 atoms): 366 to 1,280 s each on 16 vCPUs (AMD EPYC).", "PBEsol permittivity and Born charges by perturbation theory in VASP, 2 runs (20 atoms): 369 to 872 s each on 16 vCPUs (AMD EPYC).", "r²SCAN+rVV10 forces on displaced atoms in VASP, 9 runs (20 atoms): 351 to 1,066 s each on 16 vCPUs (AMD EPYC, Intel Xeon).", "LDA relaxation in VASP, 3 runs (20 atoms): 141 to 432 s each on 16 vCPUs (AMD EPYC).", "LDA forces on displaced atoms in VASP, 5 runs (20 atoms): 147 to 623 s each on 16 vCPUs (AMD EPYC, Intel Xeon).", "PBEsol levels on a fine mesh in VASP, 2 runs (20 atoms): 79 to 107 s each on 16 vCPUs (AMD EPYC, Intel Xeon)."]}